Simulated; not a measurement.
{"material": "P6₃/mmc LiNbO₂(0001) on R-3 ZnTiO₃(0001)", "family": "junctions of semiconductors and insulators", "design": {"substrate": "ZnTiO3", "film": "LiNbO2", "fit": 1}, "method": "One abrupt interface between two stoichiometric slabs in vacuum, at 0 K, with the film strained to the substrate. Indices are on the axes of each space group's standard setting. Each crystal was relaxed beforehand in r²SCAN+rVV10 in VASP. The learned potential PET-MAD ranked its faces and endings, and with D3 chose the arrangement, and but for magnetic metals and some other magnets set the film's thinning and inner displacements and each slab's far face, which DFT holds as they are. r²SCAN+rVV10 in our DFT code (PAW, 480 eV, dipole correction) relaxed up to 6 Å on each side of the interface, and the same atoms of each slab alone, for up to three pairs of endings. The values are those of the pair with the highest work of separation less the cost of its two cuts, which is the potential's less what the bare slabs gain in DFT. Band edges are those of the unstrained bulk crystals in HSE06, plus any spin–orbit shift from r²SCAN in VASP, lined up by the atoms' potentials in each slab's middle, and followed to the interface along any field there.", "check_against_measurements": {"summary": "The valence offsets were compared with published measurements on 103 pairs, whatever face was measured, and the conduction offsets on 40, many of them derived from measured gaps. They were 0.91 and 0.93 eV off (root mean square). Half of the valence offsets were within 0.38 eV, but 19 missed by over 1 eV, and the worst by 3.9 eV. Sorted afterwards, those with a face that is said to be made neutral by a partly filled plane, or with a warning of a field, did no better than predicting no change, and those with a gap of over 6 eV were about 1.2 eV off. The work and the dipole are unchecked. About a fifth of the library was added after this comparison: most of its magnets, ordered alloys and semimetals, every crystal of over 24 atoms, and those with Pr, Nd or a noble gas.", "properties": {"valence offset": {"bar": "missed, with a mean error in a change of 0.92 eV, against a bar of 0.35 and 1.76 for predicting no change", "least_change_taken_as_resolved": "0.95 eV"}, "conduction offset": {"bar": "missed, with a mean error in a change of 0.70 eV, against a bar of 0.35 and 1.42 for predicting no change", "least_change_taken_as_resolved": "0.95 eV"}}}, "known_limit": "Our DFT code often warns that a k-mesh, which is shifted off Γ, lacks the crystal's symmetry. For 107 bulk crystals with that warning, the HSE06 gaps were within 0.1 eV of VASP's. Its effect on the slabs is untested.", "warnings": ["Nothing tests how far the two crystals would react in time, or whether this interface could be grown. Other faces, endings or oxygen contents can give very different values."], "caution": "Some of these results are doubtful; see the notes after them.", "substrate": {"formula": "ZnTiO3", "space_group": "R-3", "lattice_lengths_A": [5.069, 5.069, 13.822], "face": "(0001)", "cells_in_the_ending": 1, "outer_planes_before_relaxing": "Zn, O₃ at 0.8 Å, Ti at 1.6 Å, Ti at 2.2 Å", "on_the_relaxed_bare_face": "each element's outermost atom lies at a depth of 0.0 Å for Zn, 0.2 Å for O and 1.1 Å for Ti", "hse06_gap_eV": 4.76, "r2scan_rvv10_gap_without_spin_orbit_coupling_eV": 3.45, "spin_orbit_coupling_included": true, "bare_ionisation_energy_eV": 7.42, "bare_electron_affinity_eV": 2.66}, "film": {"formula": "LiNbO2", "space_group": "P6_3/mmc", "lattice_lengths_A": [2.896, 2.896, 10.366], "face": "(0001)", "cells_in_the_ending": 2, "outer_planes_before_relaxing": "Li, O₂ at 1.3 Å, Nb₂ at 2.6 Å", "on_the_relaxed_bare_face": "each element's outermost atom lies at a depth of 0.0 Å for Li, 0.9 Å for O and 2.2 Å for Nb", "note": "The lattice lengths are the unstrained crystal's, and the bare levels the strained film's.", "hse06_gap_eV": 2.36, "r2scan_rvv10_gap_without_spin_orbit_coupling_eV": 1.85, "spin_orbit_coupling_included": true, "bare_ionisation_energy_eV": 1.79, "bare_electron_affinity_eV": -0.57}, "fit": "6 cells of LiNbO₂(0001) on 2 of ZnTiO₃(0001), with [01-10] along [1-210], in 44.5 Å² and 176 atoms; the film is strained by +1.1% and +1.1% in the plane and −0.2% along its normal", "values": {"valence_offset_eV": 3.49, "conduction_offset_eV": 1.09, "work_of_separation_J_per_m2": 1.88, "shortest_distance_across_A": 2.03, "interface_dipole_eV": -2.14, "alignment": "staggered (type II), with the lower conduction edge in ZnTiO₃ and the higher valence edge in LiNbO₂"}, "standard_errors": {}, "definitions": {"valence_offset_eV": "The film's valence edge less the substrate's.", "conduction_offset_eV": "The film's conduction edge less the substrate's.", "work_of_separation_J_per_m2": "The energy to part the interface into two relaxed slabs, with the film still strained.", "shortest_distance_across_A": "The shortest distance between an atom of the substrate and one of the film.", "interface_dipole_eV": "How far joining raises the film's levels against the substrate's, from where a common vacuum level puts them."}, "search": ["the learned potential PET-MAD, with D3's dispersion, relaxed 32 placings, and has a work of separation of 2.23 J/m² for this one", "ZnTiO₃ ends, before relaxing and in one cell of its face, in Zn, O₃ at 0.8 Å, Ti at 1.6 Å, Ti at 2.2 Å", "LiNbO₂(0001) is made neutral by a partly filled outer plane, and ends, before relaxing and in 2 cells of its face, in Li, O₂ at 1.3 Å, Nb₂ at 2.6 Å"], "other_endings": [], "bonding": "shortest distance across 2.03 Å (Li–O, the film's atom first); contacts within 1.17 times their covalent radii and 0.7 Å of both atoms' shortest: Li–O 20.2 per nm² at 2.03–2.21 Å, Li–Ti 6.7 per nm² at 2.47–2.69 Å", "structure": {"cell_A": [[5.069, 0.0, 0.0], [0.0, 8.78, 0.0], [0.0, 0.0, 51.2]], "symbols": "Zn O O O Ti Ti O O O Zn Zn O O O Ti Ti O O O Zn Zn O O O Ti Ti O O O Zn Zn O O O Ti Ti O O O Zn Zn O O O Ti Ti O O O Zn Zn O O O Ti Ti O O O Zn Zn O O O Ti Ti O O O Zn Zn O O O Ti Ti O O O Zn Li O O Nb Nb O O Li Li O O Nb Nb O O Li Li O O Nb Nb O O Li Li O O Nb Nb O O Li Li O O Nb Nb O O Li Li O O Nb Nb O O Li Li O O Nb Nb O O Li Li O O Nb Nb O O Li Li O O Nb Nb O O Li Li O O Nb Nb O O Li Li O O Nb Nb O O Li Li O O Nb Nb O O Li", "substrate_atoms": 80, "positions_from_the_learned_potential_A": [[5.07, 8.78, 6.74], [3.21, 0.05, 6.97], [3.42, 2.76, 6.97], [0.97, 1.58, 6.97], [5.07, 2.92, 7.79], [2.53, 1.46, 8.28], [4.35, 4.33, 9.15], [4.21, 1.6, 9.15], [1.57, 2.84, 9.15], [5.07, 8.78, 10.01], [5.07, 2.93, 10.73], [3.23, 3.0, 11.57], [0.85, 1.3, 11.57], [3.52, 0.09, 11.57], [2.53, 1.46, 12.39], [5.07, 0.0, 12.95], [1.83, 2.85, 13.76], [1.68, 0.16, 13.76], [4.09, 1.38, 13.76], [-0.0, 2.93, 14.59], [2.53, 1.46, 15.34], [0.7, 1.54, 16.18], [0.85, 4.23, 16.18], [3.52, 3.01, 16.18], [-0.0, 0.0, 16.99], [-0.0, 2.93, 17.55], [4.37, 1.39, 18.37], [1.68, 3.09, 18.37], [4.09, 4.3, 18.37], [2.53, 1.46, 19.16], [5.07, 0.01, 19.91], [3.25, 0.06, 20.82], [3.39, 2.78, 20.81], [0.97, 1.55, 20.8], [5.07, 2.91, 21.62], [2.53, 1.46, 22.17], [4.4, 4.39, 23.01], [4.21, 1.62, 22.99], [1.56, 2.83, 22.98], [5.05, 0.01, 23.72], [2.53, 4.39, 6.74], [0.68, 4.44, 6.97], [0.88, 7.15, 6.97], [3.5, 5.97, 6.97], [2.53, 7.31, 7.79], [5.07, 5.85, 8.28], [1.82, 8.72, 9.15], [1.67, 5.99, 9.15], [4.11, 7.23, 9.15], [2.53, 4.39, 10.01], [2.53, 7.32, 10.73], [0.7, 7.39, 11.57], [3.39, 5.69, 11.57], [0.98, 4.48, 11.57], [5.07, 5.85, 12.39], [2.53, 4.39, 12.95], [4.37, 7.24, 13.76], [4.22, 4.55, 13.76], [1.55, 5.77, 13.76], [2.53, 7.32, 14.59], [5.07, 5.85, 15.34], [3.23, 5.93, 16.18], [3.39, 8.62, 16.18], [0.98, 7.4, 16.18], [2.53, 4.39, 16.99], [2.53, 7.32, 17.55], [1.83, 5.78, 18.37], [4.22, 7.48, 18.37], [1.55, 8.69, 18.37], [0.0, 5.85, 19.06], [2.54, 4.38, 19.9], [0.7, 4.44, 20.76], [0.88, 7.18, 20.77], [3.48, 5.95, 20.78], [2.54, 7.33, 21.65], [0.01, 5.85, 21.95], [1.82, 8.71, 22.99], [1.61, 6.0, 23.01], [4.13, 7.17, 23.01], [2.55, 4.38, 23.62], [2.58, 7.3, 44.46], [1.73, 8.76, 43.64], [4.2, 7.3, 43.56], [0.83, 1.44, 42.32], [3.39, 8.76, 42.26], [1.67, 8.76, 40.99], [4.25, 7.3, 40.95], [2.52, 7.29, 39.72], [0.01, 8.76, 39.72], [0.85, 1.44, 38.45], [3.38, 8.76, 38.45], [1.69, 8.76, 37.14], [4.22, 7.29, 37.14], [0.85, 1.44, 35.82], [3.38, 8.76, 35.82], [2.54, 7.29, 34.55], [0.0, 8.76, 34.55], [1.69, 8.76, 33.29], [4.23, 7.29, 33.29], [0.85, 1.44, 31.97], [3.38, 8.76, 31.97], [1.69, 8.76, 30.65], [4.23, 7.3, 30.65], [2.54, 7.31, 29.38], [0.01, 8.77, 29.37], [0.84, 1.45, 28.12], [3.38, 8.77, 28.14], [1.69, 8.77, 26.8], [4.23, 7.3, 26.84], [0.81, 1.43, 25.52], [3.42, 8.72, 25.54], [2.54, 7.36, 24.29], [2.58, 1.44, 44.46], [1.73, 2.9, 43.64], [4.2, 1.44, 43.56], [0.83, 4.37, 42.32], [3.39, 2.91, 42.26], [1.67, 2.91, 40.99], [4.25, 1.44, 40.95], [2.52, 1.44, 39.72], [0.01, 2.9, 39.72], [0.85, 4.37, 38.45], [3.38, 2.9, 38.45], [1.69, 2.9, 37.14], [4.22, 1.44, 37.14], [0.85, 4.37, 35.82], [3.38, 2.9, 35.82], [2.54, 1.44, 34.55], [0.0, 2.9, 34.55], [1.69, 2.9, 33.29], [4.23, 1.44, 33.29], [0.85, 4.37, 31.97], [3.38, 2.9, 31.97], [1.69, 2.91, 30.65], [4.23, 1.44, 30.65], [2.54, 1.45, 29.36], [0.01, 2.9, 29.37], [0.86, 4.37, 28.14], [3.37, 2.91, 28.13], [1.7, 2.91, 26.79], [4.22, 1.45, 26.8], [0.85, 4.39, 25.53], [3.4, 2.96, 25.54], [5.06, 2.89, 24.29], [2.58, 4.37, 44.46], [1.73, 5.83, 43.64], [4.2, 4.37, 43.56], [0.83, 7.3, 42.32], [3.39, 5.83, 42.26], [1.67, 5.83, 40.99], [4.25, 4.37, 40.95], [2.52, 4.37, 39.72], [0.01, 5.83, 39.72], [0.85, 7.29, 38.45], [3.38, 5.83, 38.45], [1.69, 5.83, 37.14], [4.22, 4.37, 37.14], [0.85, 7.29, 35.82], [3.38, 5.83, 35.82], [2.54, 4.37, 34.55], [0.0, 5.83, 34.55], [1.69, 5.83, 33.29], [4.23, 4.37, 33.29], [0.85, 7.29, 31.97], [3.38, 5.83, 31.97], [1.69, 5.83, 30.65], [4.23, 4.37, 30.65], [2.53, 4.36, 29.38], [0.0, 5.83, 29.39], [0.86, 7.31, 28.15], [3.38, 5.84, 28.16], [1.7, 5.83, 26.84], [4.23, 4.37, 26.84], [0.84, 7.3, 25.53], [3.38, 5.83, 25.54], [5.07, 5.83, 24.43]], "relaxed_positions_A": [[5.07, 8.78, 6.74], [3.21, 0.05, 6.97], [3.42, 2.76, 6.97], [0.97, 1.58, 6.97], [5.07, 2.92, 7.79], [2.53, 1.46, 8.28], [4.35, 4.33, 9.15], [4.21, 1.6, 9.15], [1.57, 2.84, 9.15], [5.07, 8.78, 10.01], [5.07, 2.93, 10.73], [3.23, 3.0, 11.57], [0.85, 1.3, 11.57], [3.52, 0.09, 11.57], [2.53, 1.46, 12.39], [5.07, 0.0, 12.95], [1.83, 2.85, 13.76], [1.68, 0.16, 13.76], [4.09, 1.38, 13.76], [0.0, 2.93, 14.59], [2.53, 1.46, 15.34], [0.7, 1.54, 16.18], [0.85, 4.23, 16.18], [3.52, 3.01, 16.18], [0.0, 0.0, 16.99], [0.0, 2.93, 17.55], [4.37, 1.39, 18.37], [1.68, 3.09, 18.37], [4.09, 4.3, 18.37], [2.53, 1.46, 19.22], [5.07, 0.01, 19.97], [3.23, 0.06, 20.81], [3.39, 2.76, 20.79], [0.98, 1.56, 20.79], [5.07, 2.91, 21.62], [2.53, 1.46, 22.2], [4.38, 4.38, 22.99], [4.22, 1.61, 22.97], [1.56, 2.85, 22.97], [5.05, 0.03, 23.85], [2.53, 4.39, 6.74], [0.68, 4.44, 6.97], [0.88, 7.15, 6.97], [3.5, 5.97, 6.97], [2.53, 7.31, 7.79], [5.07, 5.85, 8.28], [1.82, 8.72, 9.15], [1.67, 5.99, 9.15], [4.11, 7.23, 9.15], [2.53, 4.39, 10.01], [2.53, 7.32, 10.73], [0.7, 7.39, 11.57], [3.39, 5.69, 11.57], [0.98, 4.48, 11.57], [5.07, 5.85, 12.39], [2.53, 4.39, 12.95], [4.37, 7.24, 13.76], [4.22, 4.55, 13.76], [1.55, 5.77, 13.76], [2.53, 7.32, 14.59], [5.07, 5.85, 15.34], [3.23, 5.93, 16.18], [3.39, 8.62, 16.18], [0.98, 7.4, 16.18], [2.53, 4.39, 16.99], [2.53, 7.32, 17.55], [1.83, 5.78, 18.37], [4.22, 7.48, 18.37], [1.55, 8.69, 18.37], [0.0, 5.85, 19.14], [2.54, 4.38, 19.96], [0.68, 4.44, 20.75], [0.88, 7.16, 20.76], [3.49, 5.96, 20.76], [2.54, 7.33, 21.65], [0.0, 5.85, 22.01], [1.81, 8.71, 22.98], [1.62, 5.98, 23.0], [4.13, 7.19, 23.0], [2.55, 4.36, 23.8], [2.58, 7.31, 44.49], [1.73, 8.77, 43.66], [4.2, 7.31, 43.59], [0.83, 1.45, 42.35], [3.4, 8.77, 42.28], [1.68, 8.77, 41.01], [4.25, 7.31, 40.97], [2.52, 7.3, 39.74], [0.01, 8.77, 39.75], [0.85, 1.45, 38.48], [3.38, 8.77, 38.48], [1.69, 8.77, 37.16], [4.23, 7.3, 37.16], [0.85, 1.45, 35.84], [3.38, 8.77, 35.84], [2.54, 7.3, 34.58], [0.0, 8.77, 34.58], [1.7, 8.77, 33.31], [4.23, 7.3, 33.31], [0.85, 1.45, 31.99], [3.38, 8.77, 31.99], [1.7, 8.77, 30.67], [4.23, 7.31, 30.67], [2.53, 7.31, 29.4], [0.01, 8.78, 29.39], [0.85, 1.45, 28.11], [3.38, 8.78, 28.13], [1.69, 8.78, 26.79], [4.23, 7.31, 26.84], [0.79, 1.42, 25.49], [3.43, 8.73, 25.51], [2.54, 7.35, 24.31], [2.58, 1.45, 44.49], [1.73, 2.92, 43.66], [4.2, 1.45, 43.59], [0.83, 4.38, 42.35], [3.4, 2.92, 42.28], [1.68, 2.92, 41.01], [4.25, 1.45, 40.97], [2.52, 1.45, 39.74], [0.01, 2.92, 39.75], [0.85, 4.38, 38.48], [3.38, 2.91, 38.48], [1.69, 2.91, 37.16], [4.23, 1.45, 37.16], [0.85, 4.38, 35.84], [3.38, 2.91, 35.84], [2.54, 1.45, 34.58], [0.0, 2.91, 34.58], [1.7, 2.91, 33.31], [4.23, 1.45, 33.31], [0.85, 4.38, 31.99], [3.38, 2.91, 31.99], [1.7, 2.92, 30.67], [4.23, 1.45, 30.67], [2.54, 1.45, 29.39], [0.01, 2.91, 29.39], [0.86, 4.37, 28.14], [3.38, 2.91, 28.12], [1.7, 2.91, 26.79], [4.22, 1.45, 26.79], [0.87, 4.39, 25.49], [3.39, 2.99, 25.51], [5.06, 2.89, 24.31], [2.58, 4.38, 44.49], [1.73, 5.84, 43.66], [4.2, 4.38, 43.59], [0.83, 7.31, 42.35], [3.4, 5.84, 42.28], [1.68, 5.85, 41.01], [4.25, 4.38, 40.97], [2.52, 4.38, 39.74], [0.01, 5.84, 39.75], [0.85, 7.3, 38.48], [3.38, 5.84, 38.48], [1.69, 5.84, 37.16], [4.23, 4.38, 37.16], [0.85, 7.3, 35.84], [3.38, 5.84, 35.84], [2.54, 4.38, 34.58], [0.0, 5.84, 34.58], [1.7, 5.84, 33.31], [4.23, 4.38, 33.31], [0.85, 7.3, 31.99], [3.38, 5.84, 31.99], [1.7, 5.84, 30.67], [4.23, 4.38, 30.67], [2.53, 4.37, 29.4], [0.0, 5.84, 29.41], [0.86, 7.32, 28.14], [3.39, 5.84, 28.15], [1.7, 5.84, 26.83], [4.23, 4.38, 26.83], [0.84, 7.32, 25.5], [3.38, 5.83, 25.51], [5.08, 5.84, 24.48]], "largest_force_eV_per_A": 0.057}, "notes_on_the_results": {"warnings": ["Alone, the slab of LiNbO₂ has states deep in its gap, as a face that isn't fully reconstructed does. Its bare levels, the dipole and the work may therefore be far from a real surface's, and so may the line-up where the crystals hardly bond.", "The joined cell has rearranged, moving an atom of Li in LiNbO₂ by 2.9 Å, and another search could end elsewhere."]}, "run_times": ["structure search with the learned potential PET-MAD and D3 (176 atoms): 443 s on 16 vCPUs (AMD EPYC).", "r²SCAN+rVV10 potentials and edges of a bulk crystal in our DFT code, 2 runs (8 to 10 atoms): 8 to 10 s each on 16 vCPUs (AMD EPYC).", "HSE06 band edges of a bulk crystal in our DFT code, 2 runs (8 to 10 atoms): 5 to 10 s each on 16 vCPUs (AMD EPYC).", "r²SCAN+rVV10 relaxation of a slab in our DFT code, 2 runs (80 to 176 atoms): 75 to 489 s each on 16 vCPUs (Intel Xeon).", "r²SCAN+rVV10 single point of a slab in our DFT code, 2 runs (80 to 176 atoms): 49 to 291 s each on 16 vCPUs (Intel Xeon).", "r²SCAN+rVV10 relaxation of a slab in our DFT code (96 atoms): 262 s on 16 vCPUs (Intel Xeon).", "r²SCAN+rVV10 single point of a slab in our DFT code (96 atoms): 175 s on 16 vCPUs (Intel Xeon)."]}